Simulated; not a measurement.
{"formula": "Ta3P6TeO24", "space_group": "R3", "property": "magnetic ground state among collinear orders", "method": {"name": "r²SCAN", "program": "dft", "known_error": "On insulators without a U in our tests, it told rightly whether a magnet has a net moment or is an antiferromagnet in 124 of 135, missed measured ordered moments by 0.4 μB on average, and gave an order to 9 of 22 that really have none. Its competing phases and elements may have used one too. Put on one zero, their energies agreed within 0.13 meV per atom in nine of ten, but about one magnetic run in fifty ended in another state."}, "notes": ["The moments are spins alone, and a site's is that within a sphere whose radius is about 0.4 of its atom's shortest bond. That holds only a third to three quarters of a 4d or 5d ion's spin.", "A label such as Ta1 counts that element's sites, in the structure's order.", "The values with spin–orbit coupling rest on a further run, with no atom moved and the spins started along c. All the others leave it out.", "The magnetic orders were compared without spin–orbit coupling, which is strong on Ta, and can change which is lowest."], "caution": "Some of these results are doubtful; see the notes after them.", "structure": {"cell": {"a": 8.737, "c": 22.33}, "sites": [["Ta", "3a", 0, 0, 0], ["Ta", "3a", 0, 0, 0.2149], ["Ta", "3a", 0, 0, 0.4973], ["P", "9b", -0.0028, 0.7161, 0.6065], ["P", "9b", 0.0158, 0.2831, 0.1053], ["Te", "3a", 0, 0, 0.7129], ["O", "9b", 0.0199, 0.1893, 0.163], ["O", "9b", 0.0134, 0.8234, 0.5499], ["O", "9b", 0.0723, 0.2157, 0.0514], ["O", "9b", 0.0759, 0.2419, 0.7649], ["O", "9b", 0.1459, 0.6701, 0.9298], ["O", "9b", 0.156, 0.4799, 0.114], ["O", "9b", 0.1863, 0.7382, 0.3249], ["O", "9b", 0.1747, 0.7301, 0.6192]], "relaxed_in": "r²SCAN", "starting_structure": "a guess, made by putting other elements into another crystal's structure, and relaxing or resizing it with learned potentials"}, "values": {"magnetic_order": "ferromagnetic", "kind_of_order_is_decided_in_this_method": true, "net_moment_μB_per_formula_unit": 1.0, "magnetisation_T": 0.024, "site_moments_μB": {"Ta1": 0.34, "Ta2": 0.05}, "with_spin_orbit": {"sizes_of_spin_moments_μB": {"Ta": {"from": 0.02, "to": 0.32}}, "net_spin_moment_μB_per_formula_unit": 0.92}, "without_it_on_the_same_k_points": {"sizes_of_spin_moments_μB": {"Ta": {"from": 0.02, "to": 0.35}}, "net_spin_moment_μB_per_formula_unit": 1.0}, "list_of_orders": [{"order": "parallel spins", "energy_meV_per_magnetic_atom": 0}, {"order": "spins opposed in 2/3 of the Ta1–Ta1 pairs at 8.74 Å and 1/3 at 8.99 Å", "energy_meV_per_magnetic_atom": 1.5}, {"order": "spins opposed in 2/3 of the Ta1–Ta1 pairs at 8.74 Å and 2/3 at 8.99 Å", "energy_meV_per_magnetic_atom": 2.1}, {"order": "spins opposed in 1/3 of the Ta1–Ta1 pairs at 8.74 Å and 5/6 at 8.99 Å", "energy_meV_per_magnetic_atom": 3.0}]}, "ground_state": {"method": "r²SCAN", "program": "dft", "energy_above_hull_meV_per_atom": 23}, "notes_on_the_results": {"notes": ["By their coarse meshes of k-points, the list's energies can be several meV off.", "This is the lowest state found from six collinear starts. The list's distances and energies, per magnetic atom, are from rougher runs with fewer k-points, on the structure relaxed from parallel spins. With the full k-points, and relaxed only where that promised a gain, the best other state lies 1.6 meV per magnetic atom higher. The list leaves out further states, from +3.8 up. The atoms that count as magnetic here are 1/3 of the Ta.", "Without a U, the gap in r²SCAN of a compound with moments on an open d shell can be several times too narrow."]}}